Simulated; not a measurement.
{"title": "V dissolved in TaC", "series": ["Guests in TaC, between the sites", "Guests in TaC, on the Ta site", "V in conducting carbides, between the sites", "V in conducting carbides, on a metal's site"], "method": "Plane-wave PAW DFT in our DFT code, in a neutral periodic cell of the ideal crystal, of fixed size, at 0 K, with no zero-point energy or spin–orbit coupling. The learned potential PET-OMat-S 1.0 proposed starting structures, and gives none of the values. r²SCAN relaxed them with quicker settings: a 2×2×2 k-mesh, a smearing of 0.2 eV, coarser grids, larger cores for a host's late metals, and plane waves that fade out around 390 eV. r²SCAN's energies are single points at those structures, on a 5×5×5 mesh (interpolated from a coarser one) with that cutoff at 390 eV and a search for lower electronic and magnetic states, and are extrapolated from a smearing of 0.1 eV to none. PBEsol, RPBE and optB86b-vdW gave single points on the coarse mesh, with spin only where r²SCAN has moments and with those structures stretched to each one's own lattice, and take r²SCAN's correction for the mesh. Tantalum has 13 valence electrons.", "definitions": "A solution energy is that of putting one guest atom in the crystal, and is positive where that costs energy. The guest comes from body-centred cubic V. A removed host atom goes to a reservoir at either of two limits. Each is where the host meets that pure element (body-centred cubic Ta; diamond) or, if that comes first, where the other element's vacancies cost nothing. Each method has its own limits, which are named as in r²SCAN. These are outer bounds, which ignore antisites, the host's other compounds and any that the guest would form. A relaxation volume is by how much the defect would swell a free crystal, from the cell's pressure. The strain energy is roughly what that swelling would take off the solution energy, and hasn't been taken off. A route's highest saddle includes the making of any vacancy, and so is its activation energy in equilibrium, along its easiest direction. Routes and sites that aren't listed aren't compared, and may be lower.", "known_errors": "These solution energies haven't been checked against measurements. Interstitials' barriers in compounds haven't been checked against measurements. In tests, a final mesh 1.6 times as dense moved 9 solution energies by 0.03 eV on average (0.9% of their size, and 0.06 eV at most). Cells of twice the size moved 15 solution energies by 0.05 eV on average (1.4% of their size, and 0.19 eV at most). VASP in our DFT code's place moved 9 solution energies by 0.01 eV on average (0.3% of their size, and 0.03 eV at most).", "host": {"name": "TaC", "structure": "rock salt", "space_group": "Fm-3m (225)", "r²SCAN lattice constants, Å": [4.462, 4.462, 4.462], "r²SCAN bulk modulus, GPa": 336, "supercell": "128 sites, at least 12.62 Å from their images", "formation energy, eV per atom": {"r²SCAN": -0.74, "PBEsol": -0.68, "RPBE": -0.65, "optB86b-vdW": -0.7}, "r²SCAN mean Bader charges, e": {"Ta": 2.01, "C": -2.01}, "r²SCAN chemical potentials, in eV from the pure elements'": {"Ta-rich (where C vacancies cost nothing)": {"Ta": -0.85, "C": -0.63}, "C-rich": {"Ta": -1.48, "C": 0.0}}}, "sites": {"on the Ta site": {"solution energy, eV": {"against pure Ta": {"r²SCAN": 0.34, "PBEsol": 0.56, "RPBE": 0.48, "optB86b-vdW": 0.51}, "Ta-rich (where C vacancies cost nothing)": {"r²SCAN": -0.51, "PBEsol": -0.38, "RPBE": -0.41, "optB86b-vdW": -0.29}, "C-rich": {"r²SCAN": -1.14, "PBEsol": -0.81, "RPBE": -0.82, "optB86b-vdW": -0.89}}, "agreement": "r²SCAN, PBEsol, RPBE and optB86b-vdW put its value against pure Ta from 0.34 to 0.56 eV, a spread of 65% of r²SCAN's value.", "in r²SCAN": {"guest's nearest atoms' distances, Å": {"C": [2.21, 2.21, 2.21, 2.22, 2.22, 2.22]}, "guest's Bader charge, e": 1.51, "guest's Bader volume, Å³": 8.5, "guest's moment, μB": 1.32, "relaxation volume, Å³": -2.6, "guest's moment in the other methods, μB": {"PBEsol": 0.0, "RPBE": 0.37, "optB86b-vdW": 0.0}, "those distances in the perfect crystal, Å": {"C": [2.23, 2.23, 2.23, 2.23, 2.23, 2.23]}, "guest's distance from the site, Å": 0.0, "largest move of a host atom, Å": 0.03, "strain energy of the fixed cell, eV": 0.01, "atoms around the guest (x y z from it, Å)": "C 0.00 0.00 -2.21; C 0.00 -2.21 0.00; C -2.21 0.00 0.00; C 0.00 0.00 2.22; C 2.22 0.00 0.00; C 0.00 2.22 0.00; Ta -2.21 0.00 -2.21; Ta 0.00 -2.21 -2.21; Ta 2.21 0.00 2.21; Ta 0.00 2.21 2.21; Ta -2.21 -2.21 0.00; Ta 2.21 2.21 0.00; Ta 2.21 0.00 -2.21; Ta 0.00 2.21 -2.21; Ta -2.21 2.21 0.00; Ta -2.21 0.00 2.21; Ta 0.00 -2.21 2.21; Ta 2.21 -2.21 0.00"}}, "added, as an interstitial": {"solution energy, eV": {"r²SCAN": 7.68, "PBEsol": 7.8, "RPBE": 7.58, "optB86b-vdW": 7.64}, "agreement": "r²SCAN, PBEsol, RPBE and optB86b-vdW put it from 7.58 to 7.80 eV, a spread of 3% of r²SCAN's value.", "in r²SCAN": {"form": "The guest lies off the sites, 1.92 Å from the nearest.", "guest's nearest atoms' distances, Å": {"C": [1.93, 1.93, 1.93, 1.93], "Ta": [2.35, 2.35, 2.35, 2.35]}, "guest's Bader charge, e": 1.04, "guest's Bader volume, Å³": 7.2, "guest's moment, μB": 0.0, "relaxation volume, Å³": 20.4, "atoms around the guest (x y z from it, Å)": "C -1.11 -1.12 -1.11; C -1.11 1.12 1.12; C 1.12 1.12 -1.11; C 1.12 -1.11 1.12; Ta -1.35 1.37 -1.35; Ta -1.35 -1.35 1.37; Ta 1.37 -1.35 -1.35; Ta 1.36 1.36 1.36", "strain energy of the fixed cell, eV": 0.31}}}, "compared": {"Ta-rich (where C vacancies cost nothing)": {"lowest of these sites": {"r²SCAN": "Ta site", "PBEsol": "Ta site", "RPBE": "Ta site", "optB86b-vdW": "Ta site"}, "each route's highest saddle over the guest on its lowest site, eV": {"as an interstitial": {"r²SCAN": 9.17, "PBEsol": 9.05, "RPBE": 8.91, "optB86b-vdW": 8.82}}}, "C-rich": {"lowest of these sites": {"r²SCAN": "Ta site", "PBEsol": "Ta site", "RPBE": "Ta site", "optB86b-vdW": "Ta site"}, "each route's highest saddle over the guest on its lowest site, eV": {"as an interstitial": {"r²SCAN": 9.8, "PBEsol": 9.48, "RPBE": 9.32, "optB86b-vdW": 9.42}}}}, "run_times": ["r²SCAN relaxation of the perfect supercell, in our DFT code (128 atoms): 65 s on 16 vCPUs (AMD EPYC).", "r²SCAN single points at the full cutoff, on the fine mesh with a search for lower electronic states, and on the coarse mesh, in our DFT code (128 atoms): 639 s on 16 vCPUs (AMD EPYC).", "single points in PBEsol, RPBE, optB86b-vdW, in our DFT code (128 atoms): 100 s on 8 vCPUs (AMD EPYC).", "relaxations of a reference crystal or molecule in each functional, in our DFT code, 8 runs (1 to 8 atoms): 4 to 14 s each on 8 vCPUs (AMD EPYC).", "a search for single sites' forms with the learned potential PET-OMat-S 1.0, which only proposes structures (128 atoms): 92 s on 4 vCPUs (AMD EPYC).", "r²SCAN relaxations of one site, in our DFT code (128 atoms): 685 s on 8 vCPUs (Intel Xeon Platinum 8375C).", "r²SCAN single points at the full cutoff, on the fine mesh with a search for lower electronic states, and on the coarse mesh, in our DFT code, 3 runs (128 to 129 atoms): 26 to 35 s each on one H100.", "single points in PBEsol, RPBE, optB86b-vdW, in our DFT code, 2 runs (128 to 129 atoms): 22 to 42 s each on one H100.", "a search for forms and paths with the learned potential PET-OMat-S 1.0, which only proposes structures (129 atoms): 651 s on 8 vCPUs (AMD EPYC).", "a stretch of the search for the lowest path, which is many r²SCAN relaxations and elastic bands, in our DFT code (129 atoms): 75 s on one H100."]}